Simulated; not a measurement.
{"series": "Adsorption of ZrCl4 on the H-ended close-packed faces of group IV", "what_changes": "the crystal", "about": "These values are gathered from the members' own records, and the series may have further members that aren't given here. A pair of members is compared in the methods that have both. The methods disagree on it if two put it in opposite orders, each by more than any stated margin, and it's otherwise too close to tell if one is within that margin. Signs are counted likewise. A percentage is null where the mean size is within the margin. Agreement between methods doesn't show that they're right.", "quantities": [{"quantity": "adsorption energy, in eV", "methods_and_checks": ["Plane-wave PAW DFT, with one adsorbate in a periodic slab's cell. A learned potential proposed the poses, r²SCAN+rVV10 relaxed the best, and the other functionals took its lowest structure, which they relaxed again on metals and left as it was elsewhere, so another form may be lower in them. Each value is for the lowest structure found in which the adsorbate stays whole, counted from the clean slab and the free adsorbate, and is negative for binding. A member that reacted in every start, or in effect in its lowest structure, is missing. Reactions weren't searched for and no barrier was calculated, so a member with no remark on a lower product may be only metastable too. Members can also differ in their cell, as each one's coverage shows, and unlike surfaces in their slab's thickness and in how fully they're ended."], "members": [{"member": "diamond(111), with one H on each top C atom", "note": "1.1 per nm²; no bond to the surface; its class is unchecked against measurements", "r²SCAN+rVV10": -0.41, "rev-vdW-DF2": -0.35, "RPBE-D3": -0.39, "HSE06-D3": -0.51, "ωB97M-V": -0.49}, {"member": "4H-SiC(000-1), with one H on each top C atom", "note": "1.0 per nm²; no bond to the surface; its class is unchecked against measurements", "r²SCAN+rVV10": -0.39, "rev-vdW-DF2": -0.37, "RPBE-D3": -0.47, "HSE06-D3": -0.62, "ωB97M-V": -0.47}, {"member": "4H-SiC(0001), with one H on each top Si atom", "note": "1.0 per nm²; no bond to the surface; its class is unchecked against measurements", "r²SCAN+rVV10": -0.32, "rev-vdW-DF2": -0.31, "RPBE-D3": -0.37, "HSE06-D3": -0.54, "ωB97M-V": -0.41}, {"member": "Si(111), with one H on each top Si atom", "note": "0.9 per nm²; Zr partly bonded to the surface's H at 2.59 Å; its class is unchecked against measurements", "r²SCAN+rVV10": -0.36, "rev-vdW-DF2": -0.36, "RPBE-D3": -0.39, "HSE06-D3": -0.59, "ωB97M-V": -0.45}, {"member": "Ge(111), with one H on each top Ge atom", "note": "0.8 per nm²; Zr partly bonded to the surface's H at 2.38 Å; its class is unchecked against measurements", "r²SCAN+rVV10": -0.43, "rev-vdW-DF2": -0.39, "RPBE-D3": -0.45, "HSE06-D3": -0.66, "ωB97M-V": -0.5}], "agreement": {"margin": 0.05, "all methods": {"on_each_member's_sign": {"agree": 5, "disagree": 0}, "on_each_pair's_order": {"agree": 2, "disagree": 0, "too_close_to_tell": 8}}, "rev-vdW-DF2 against r²SCAN+rVV10": {"on_each_member's_sign": {"agree": 5, "disagree": 0}, "on_each_pair's_order": {"agree": 2, "disagree": 0, "too_close_to_tell": 8}, "mean_difference": 0.026, "mean_absolute_difference_as_percent_of_the_mean_size": 6.8, "mean_absolute_difference_in_changes_between_members_as_percent_of_their_mean_size": 55.6}, "RPBE-D3 against r²SCAN+rVV10": {"on_each_member's_sign": {"agree": 5, "disagree": 0}, "on_each_pair's_order": {"agree": 3, "disagree": 0, "too_close_to_tell": 7}, "mean_difference": -0.032, "mean_absolute_difference_as_percent_of_the_mean_size": 10.5, "mean_absolute_difference_in_changes_between_members_as_percent_of_their_mean_size": 85.2}, "HSE06-D3 against r²SCAN+rVV10": {"on_each_member's_sign": {"agree": 5, "disagree": 0}, "on_each_pair's_order": {"agree": 3, "disagree": 0, "too_close_to_tell": 7}, "mean_difference": -0.202, "mean_absolute_difference_as_percent_of_the_mean_size": 52.9, "mean_absolute_difference_in_changes_between_members_as_percent_of_their_mean_size": 100.0}, "ωB97M-V against r²SCAN+rVV10": {"on_each_member's_sign": {"agree": 5, "disagree": 0}, "on_each_pair's_order": {"agree": 3, "disagree": 0, "too_close_to_tell": 7}, "mean_difference": -0.082, "mean_absolute_difference_as_percent_of_the_mean_size": 21.5, "mean_absolute_difference_in_changes_between_members_as_percent_of_their_mean_size": 18.5}}}]}